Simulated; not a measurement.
{"property": "nucleation of a metal on a surface: a small cluster, flat against heaped", "metal": "Mn", "atoms": 6, "substrate": "bare β-Mo₂N(001)", "series": ["Mn clusters on bare β-Mo₂N(001), by the number of atoms", "Clusters of 6 atoms on bare β-Mo₂N(001), by the metal", "Clusters of 6 Mn atoms, by the substrate"], "slab": "The slab was cut from the bulk crystal, with 4 atomic layers. The lowest 2 are held at the bulk's places. Its cell has 96 atoms. In r²SCAN+rVV10 this slab is slightly lower with weak magnetic moments, which may be an artefact of the functional.", "method": "Plane-wave PAW DFT, with a dipole correction, a 3×3 k-mesh and 0.15 eV of Gaussian smearing, from which the energies are extrapolated to none. PBEsol (cutoff 510 eV) chose the structures. r²SCAN+rVV10 (510 eV) and RPBE (510 eV) relaxed those again wherever they give a value, with no wider search. All are on r²SCAN+rVV10's lattice. In the DFT code each final energy had a search for lower electronic states with collinear spins, which doesn't try every magnetic order. There is no spin–orbit, zero-point or thermal term, and no vibrations were calculated. The free atom is in each method's lowest state, which needn't be the real atom's.", "search": "The learned potentials PET-MAD-S v1.6.0 and PET-OMat-S v1.0.0 (with D3) and a third one relaxed 510 random, grown and altered starts, and any that split or came within 4.3 Å of its periodic image was dropped. PBEsol at 450 eV on a 2×2 k-mesh shifted off Γ began to relax 23 of their low structures, and went on with 9, of which 4 had the full settings. A potential also chose some of the relaxations' steps, but every structure here ends on DFT's own forces (at most 0.06 eV/Å, or 0.08 in the other relaxed methods).", "definitions": "A cluster is heaped if an atom sits on top of others, or stands over 1.2 Å above one and clearly further from the slab, so an upright one counts. Any other is called flat, and can be tilted, puckered or even three-dimensional. Either may be a saddle. One under which a bond of the slab has parted counts apart, as reacted. Reactions, alloying and defects weren't searched for. But for their difference, the energies are of the lower of flat and heaped, and a positive binding is a gain.", "known_errors": "This method missed our own marks against measurements. In r²SCAN+rVV10, dimers' binding on metals had a median error of 47% (0.09 eV; always guessing the measured median gives 34%), too strong in 6 of 14, with the right sign in 10 of 11 changes over 0.1 eV. Lone atoms' binding, nearly all on metals, had a median error of 26% (0.53 eV; always guessing the measured median gives 15%), too strong in 21 of 26, with the right sign in 48 of 62 changes over 0.1 eV. Whether the flat cluster of six is the lower gave the observed wetting in 50 of 59 pairs, and wrongly said 'wets' in 9 and 'does not wet' in 0, while guessing that metals alone are wetted gets 50. No nitride, silica or passivated face was among these. A search of twice the effort from another seed, on 25 random pairs of this sort, ended over 0.1 eV lower for 8 of 129 structures and as much higher for 1 (by at most 1.2 eV, or 11% of that one's binding against free atoms). It found 6 forms that the first hadn't, and missed 3. With a denser mesh (and a metal one layer thicker) or a wider sheet, the binding per atom of 12 clusters of four against free atoms moved by at most 0.09 eV (2%). Heaped less flat moved by at most 0.11 eV (10% of its mean size), but for one case whose new search missed the lowest heap, by 2.0 eV.", "doubts": ["Some of these results are doubtful; see the notes after them."], "energies_eV": {"heaped less flat, for the whole cluster (positive if flat is lower)": {"PBEsol": 0.49, "r²SCAN+rVV10": 0.73, "RPBE": 0.3}, "binding per atom, against lone adatoms": {"PBEsol": 0.42, "r²SCAN+rVV10": 0.48, "RPBE": 0.4}, "binding of the last atom, against a lone adatom": {"PBEsol": 0.57, "r²SCAN+rVV10": 0.66, "RPBE": 0.4}, "binding per atom, against free atoms": {"PBEsol": 3.77, "r²SCAN+rVV10": 3.33, "RPBE": 2.67}, "binding against two clusters, of 4 and 2 atoms": {"PBEsol": 0.93, "r²SCAN+rVV10": 0.88, "RPBE": 0.97}, "binding against two clusters, of 3 and 3 atoms": {"PBEsol": 1.05, "r²SCAN+rVV10": 1.2, "RPBE": 0.96}}, "agreement_on_the_sign": {"heaped less flat, for the whole cluster (positive if flat is lower)": "all 3 methods agree", "binding per atom, against lone adatoms": "all 3 methods agree"}, "reacted_over_the_lowest_intact_in_PBEsol_eV": -0.49, "structures_in_PBEsol": {"surface_cell_ang": [[12.01, 0.0], [0.0, 12.01]], "flat": {"shape": "planar", "raised_atoms": 0, "distances_between_neighbours_ang": [2.45, 2.45, 2.77, 2.77, 2.82, 2.82, 3.28], "each_atom's_nearest_in_the_slab_ang": ["Mo 2.51, Mo 2.57, Mo 2.76", "Mo 2.51, Mo 2.57, Mo 2.76", "Mo 2.55, Mo 2.61, Mo 2.64, Mo 2.71", "N 1.89", "Mo 2.55, Mo 2.61, Mo 2.64, Mo 2.71", "N 1.90"], "heights_over_the_clean_slab's_highest_atom_but_H_ang": [1.37, 1.37, 1.25, 1.6, 1.25, 1.49], "largest_move_of_a_slab_atom_but_H_ang": 0.41, "bader_charge_e": 0.95, "atoms'_Hirshfeld_moments_muB": [3.8, 3.8, 3.4, -2.9, 3.4, -3.3], "moment_of_the_cell_muB": 8.6, "work_function_eV": 4.01, "binding_within_the_cluster_lifted_off_and_frozen_eV": 6.8, "binding_of_that_frozen_cluster_to_the_slab_eV": 15.83, "distance_to_its_periodic_image_ang": 6.4, "atoms_from_its_middle_ang": ["Mn 0.53 -3.14 -0.02", "Mn 3.14 -0.53 -0.02", "Mn 0.40 2.43 -0.14", "Mn -1.99 1.99 0.21", "Mn -2.43 -0.40 -0.14", "Mn 0.34 -0.34 0.10"], "nearest_slab_atoms_ang": ["N -2.71 2.71 -1.39", "N 0.43 -0.43 -1.80", "Mo -1.04 1.04 -1.82", "Mo 1.93 -1.93 -1.72", "Mo -1.15 -2.04 -1.62", "Mo 2.04 1.15 -1.62", "Mo -4.08 1.01 -1.63", "Mo -1.01 4.08 -1.63", "Mo -4.07 -1.91 -1.68", "Mo 1.91 4.07 -1.68", "Mo 1.90 -4.88 -1.66", "Mo 4.88 -1.90 -1.66", "Mo -1.03 -4.92 -1.69", "Mo 4.92 1.03 -1.69", "N 3.50 -3.50 -1.47", "Mo -2.65 -0.50 -3.46", "Mo 0.50 2.65 -3.46", "N 3.52 2.64 -1.41", "N -2.64 -3.52 -1.41"]}, "heaped": {"shape": "three-dimensional", "raised_atoms": 1, "distances_between_neighbours_ang": [2.34, 2.36, 2.45, 2.48, 2.66, 2.66, 2.78, 2.79, 2.84], "each_atom's_nearest_in_the_slab_ang": ["N 1.91", "Mo 2.54, Mo 2.62, Mo 2.68, Mo 2.84", "Mo 2.52, Mo 2.58, Mo 2.64, Mo 2.82", "N 1.89", "Mo 2.56, Mo 2.56, Mo 2.70, Mo 2.78", "Mo 3.22"], "heights_over_the_clean_slab's_highest_atom_but_H_ang": [1.53, 1.35, 1.3, 1.58, 1.31, 2.88], "largest_move_of_a_slab_atom_but_H_ang": 0.38, "bader_charge_e": 0.76, "atoms'_Hirshfeld_moments_muB": [3.4, 3.4, 3.2, 3.3, 3.8, -3.3], "moment_of_the_cell_muB": 14.4, "work_function_eV": 4.0, "binding_within_the_cluster_lifted_off_and_frozen_eV": 8.57, "binding_of_that_frozen_cluster_to_the_slab_eV": 13.58, "distance_to_its_periodic_image_ang": 6.4, "atoms_from_its_middle_ang": ["Mn 0.73 -1.14 -0.13", "Mn -2.11 -1.07 -0.31", "Mn 0.58 1.63 -0.36", "Mn -2.06 1.57 -0.08", "Mn 3.51 -1.23 -0.35", "Mn -0.65 0.23 1.22"], "nearest_slab_atoms_ang": ["N -2.39 1.92 -1.91", "N 0.69 -1.23 -2.04", "Mo -0.77 0.28 -2.00", "Mo 2.20 -2.69 -2.00", "Mo 2.28 0.43 -1.88", "Mo -0.88 -2.75 -1.89", "Mo -0.72 3.34 -1.89", "Mo -3.82 0.25 -1.89", "Mo 5.17 -2.67 -1.93", "Mo 5.20 0.29 -1.96", "Mo 2.18 3.31 -1.96", "Mo -3.78 -2.67 -1.96", "Mo -3.85 3.35 -2.04", "N 3.73 -4.24 -1.70", "Mo 3.73 -1.17 -3.71", "Mo 0.76 1.89 -3.73"]}, "reacted": {"shape": "planar", "distances_between_neighbours_ang": [2.43, 2.45, 2.52, 2.71, 2.82, 2.88, 3.07], "each_atom's_nearest_in_the_slab_ang": ["Mo 2.53, Mo 2.63, Mo 2.64, Mo 2.74", "N 1.82", "Mo 2.60, Mo 2.67, Mo 2.69, Mo 2.72", "N 1.90", "N 1.93", "N 1.83"], "heights_over_the_clean_slab's_highest_atom_but_H_ang": [1.23, 0.92, 1.21, 1.57, 1.64, 1.43], "slab_bonds_parted": {"Mo–N": 3}, "largest_move_of_a_slab_atom_but_H_ang": 1.8, "bader_charge_e": 1.34, "atoms'_Hirshfeld_moments_muB": [3.3, -1.6, 3.5, -2.9, -4.0, 3.2], "moment_of_the_cell_muB": 1.8, "work_function_eV": 4.13, "distance_to_its_periodic_image_ang": 6.0, "atoms_from_its_middle_ang": ["Mn -1.48 0.00 -0.11", "Mn 1.34 0.49 -0.41", "Mn 1.41 2.93 -0.12", "Mn -0.95 2.44 0.23", "Mn -1.51 -2.79 0.31", "Mn 1.18 -3.07 0.10"], "nearest_slab_atoms_ang": ["N 1.59 -1.30 -0.18", "N -1.72 3.22 -1.32", "N -1.62 -2.98 -1.61", "Mo -0.13 1.60 -1.87", "Mo 3.14 1.66 -1.59", "Mo -0.03 -1.47 -1.56", "Mo -0.07 -4.45 -1.66", "Mo -3.06 -1.43 -1.65", "Mo -3.08 1.49 -1.58", "Mo -0.03 4.62 -1.60", "Mo 2.94 4.57 -1.66", "Mo 2.88 -4.40 -1.61", "Mo 2.94 -1.50 -1.59", "Mo -3.13 -4.50 -1.61", "Mo 1.50 0.00 -3.42", "N 1.48 -5.95 -1.39", "Mo 1.52 3.14 -3.39", "Mo -1.63 0.01 -3.43", "N -4.63 0.07 -1.36", "N 4.57 3.14 -1.33"]}}, "lone_adatom": {"binding_against_the_free_atom_eV": {"PBEsol": 3.36, "r²SCAN+rVV10": 2.85, "RPBE": 2.27}, "in_PBEsol": {"each_atom's_nearest_in_the_slab_ang": ["Mo 2.57, Mo 2.57, Mo 2.58, Mo 2.58"], "heights_over_the_clean_slab's_highest_atom_but_H_ang": [1.15], "largest_move_of_a_slab_atom_but_H_ang": 0.07, "bader_charge_e": 0.07, "atoms'_Hirshfeld_moments_muB": [3.6], "moment_of_the_cell_muB": 3.2, "work_function_eV": 3.97}}, "free_atom's_unpaired_electrons": {"PBEsol": 5.0, "r²SCAN+rVV10": 5.0, "RPBE": 5.0}, "clean_slab_in_PBEsol": {"work_function_eV": 3.91}, "other_runs": "Those of the lone adatom, the clean slab and the other references are in this pair's record of two atoms, and each smaller cluster's in its own.", "notes_on_the_results": {"doubts": ["With 3, 5 and 6 Mn a reacted structure lies lower in PBEsol, so the intact ones that the energies use are only metastable.", "The clean slab is magnetic in r²SCAN+rVV10, which may be an artefact, and the energies there include whatever of that magnetism the metal quenches."]}, "run_times": ["relaxations with a learned potential, and not DFT, 5 runs (102 atoms): 1 to 18 s each on one shared H100.", "search for a cluster's structures on the learned potential PET-MAD-S v1.6.0 (102 atoms): 1,016 s on 8 vCPUs (AMD EPYC).", "search for a cluster's structures on the learned potential PET-OMat-S v1.0.0 (102 atoms): 495 s on 8 vCPUs (Intel Xeon).", "PBEsol points of a first look at a cluster, in the DFT code, 7 runs (102 atoms): 192 to 355 s each on 16 vCPUs (AMD EPYC, AMD EPYC 9755, Intel Xeon).", "PBEsol points of a first look at a cluster (first steps chosen on PET-MAD-S v1.6.0, corrected to them), in the DFT code, 8 runs (102 atoms): 329 to 1,465 s each on 16 vCPUs (AMD EPYC, Intel Xeon, Intel Xeon 6975P-C).", "PBEsol points of a first look at a cluster (first steps chosen on PET-OMat-S v1.0.0, corrected to them), in the DFT code, 8 runs (102 atoms): 198 to 699 s each on 16 vCPUs (AMD EPYC, AMD EPYC 9755, Intel Xeon).", "PBEsol points that relax a cluster (first steps chosen on PET-OMat-S v1.0.0, corrected to them), in the DFT code, 3 runs (102 atoms): 320 to 1,180 s each on 16 vCPUs (AMD EPYC, Intel Xeon).", "PBEsol points that relax a cluster, in the DFT code, 3 runs (102 atoms): 209 to 586 s each on 16 vCPUs (AMD EPYC).", "PBEsol points that relax a cluster (first steps chosen on PET-MAD-S v1.6.0, corrected to them), in the DFT code, 3 runs (102 atoms): 400 to 785 s each on 16 vCPUs (AMD EPYC, Intel Xeon).", "PBEsol points that relax a cluster, with the search for lower states, in the DFT code (102 atoms): 2,375 s on 32 vCPUs (AMD EPYC).", "PBEsol points that relax a cluster, with the search for lower states (first steps chosen on PET-MAD-S v1.6.0, corrected to them), in the DFT code, 2 runs (102 atoms): 2,419 to 2,572 s each on 32 vCPUs (AMD EPYC).", "PBEsol points that relax a cluster, with the search for lower states (first steps chosen on PET-OMat-S v1.0.0, corrected to them), in the DFT code (102 atoms): 775 s on 32 vCPUs (AMD EPYC).", "r²SCAN+rVV10 points that relax a cluster, with the search for lower states, in the DFT code (102 atoms): 4,762 s on 32 vCPUs (AMD EPYC).", "RPBE points that relax a cluster, with the search for lower states, in the DFT code (102 atoms): 2,041 s on 32 vCPUs (AMD EPYC).", "PBEsol single points of a cluster lifted off its slab, with the search for lower states, in the DFT code, 2 runs (6 atoms): 86 to 736 s each on 8 vCPUs (AMD EPYC, Intel Xeon).", "r²SCAN+rVV10 points that relax a cluster, with the search for lower states (first steps chosen on PET-MAD-S v1.6.0, corrected to them), in the DFT code (102 atoms): 2,424 s on 32 vCPUs (AMD EPYC).", "RPBE points that relax a cluster, with the search for lower states (first steps chosen on PET-MAD-S v1.6.0, corrected to them), in the DFT code (102 atoms): 1,284 s on 32 vCPUs (AMD EPYC)."]}